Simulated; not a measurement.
{"formula": "Ce2At3Br3", "space_group": "P-6", "property": "magnetic ground state among collinear orders", "method": {"name": "r²SCAN+rVV10", "program": "dft", "known_error": "On compounds of Ce, Yb and the actinides in our tests, it told rightly whether a magnet has a net moment or is an antiferromagnet in 29 of 41, and gave moments to 30 of 43 that have no magnetic order."}, "notes": ["The moments are spins alone, and a site's is that within a sphere whose radius is about 0.4 of its atom's shortest bond.", "A label such as Ce1 counts that element's sites, in the structure's order.", "Nearly all the compounds of At from which the hull is built are copies of like elements' compounds, so a missing competing phase is likelier than usual.", "r²SCAN leaves the 4f electron of trivalent Ce at the Fermi level, which can make an insulator a metal. A partly filled 4f shell has several states in r²SCAN, and a calculation can end in one that is up to 0.1 eV per atom above the lowest. Spin–orbit coupling, left out unless a result names it, is strong in At. In our r²SCAN tests it raised four astatides' formation energies by 0.2 eV per At atom, lowered KAtF₄'s by as much, and narrowed the astatides' gaps by up to 0.9 eV.", "The moment on Ce is the spin alone, without the orbital moment, which opposes the spin and is usually larger."], "caution": "Some of these results are doubtful; see the notes after them.", "structure": {"cell": {"a": 8.516, "c": 4.529}, "sites": [["Ce", "1a", 0, 0, 0], ["Ce", "1d", "1/3", "2/3", 0.5], ["At", "3j", 0.0143, 0.419, 0], ["Br", "3k", 0.2451, 0.2407, 0.5]], "relaxed_in": "r²SCAN+rVV10", "starting_structure": "a guess, made by putting other elements into another crystal's structure, with its cell estimated from like compounds, by learned potentials and a fit to DFT's volumes"}, "values": {"magnetic_order": "antiferromagnetic", "kind_of_order_is_decided_in_this_method": false, "net_moment_μB_per_formula_unit": 0.0, "site_moments_μB": {"Ce1": [1.01, -1.01], "Ce2": [1.03, -1.03]}, "list_of_orders": [{"order": "the ground state's order (spins opposed in all of the Ce1–Ce1 pairs at 4.53 Å, all of the Ce2–Ce2 pairs at 4.53 Å and half of the Ce1–Ce2 pairs at 5.41 Å)", "energy_meV_per_magnetic_atom": -151}, {"order": "parallel spins with another filling of the orbitals", "energy_meV_per_magnetic_atom": -150}, {"order": "spins opposed in none of the Ce1–Ce1 pairs at 4.53 Å, all of the Ce2–Ce2 pairs at 4.53 Å and half of the Ce1–Ce2 pairs at 5.41 Å", "energy_meV_per_magnetic_atom": -135}, {"order": "parallel spins", "energy_meV_per_magnetic_atom": 0}]}, "ground_state": {"method": "r²SCAN+rVV10", "program": "dft", "energy_above_hull_meV_per_atom": 12}, "notes_on_the_results": {"notes": ["By their coarse meshes of k-points, the list's energies can be several meV off.", "The magnetic order is undecided, since the states that were compared may fill their orbitals differently. The values are for the one that ends lowest. Spins are opposed in all of the Ce1–Ce1 pairs at 4.53 Å and in all of the Ce2–Ce2 pairs at 4.53 Å. The spins form (001) layers 2.3 Å apart, two up and two down.", "This is the lowest state found from eight collinear starts. The list's distances and energies, per Ce, are from rougher runs with fewer k-points, on the structure relaxed from parallel spins. With the full k-points, this state lies 141 meV per Ce below the state that is the list's zero. Relaxing the crystal in its magnetic order failed or led to another order, so its structure is not its own minimum. The list leaves out further states, from −63 up.", "In our runs on such 4f spins, the parallel order and the best opposed one mostly lie within a few meV, so a difference this large probably comes from another filling of the 4f orbitals. So the order is in doubt.", "Its bands and formation energy have no values with spin–orbit coupling, since the further runs for that didn't find the crystal's magnetic state again.", "The sizes of their spin moments in μB with the coupling, and in brackets without it, are: Ce 1.01 (1.02), net 0.00 (1.00) per formula unit.", "Beside the open 4f shell of trivalent Ce, the gap in r²SCAN+rVV10 usually opens at the 4f levels, and one of this size was typically a third of HSE06's in our tests."]}}